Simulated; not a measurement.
{"series": "Covers on the 0.78 nm (001) film of MoSi2 (C11b) with both faces ending in Si that, as cut, lies 1.29 Å above the next layer, of Mo", "what_changes": "the element on its upper face, at 9.7 atoms per nm²", "about": "These values are gathered from the members' own records, and the series may have further members that aren't given here. A pair of members is compared in the methods that have both. The methods disagree on it if two put it in opposite orders, each by more than any stated margin, and it's otherwise too close to tell if one is within that margin. Signs are counted likewise. A percentage is null where the mean size is within the margin. Agreement between methods doesn't show that they're right.", "quantities": [{"quantity": "the change in the ballistic conductance along [010], in % of the bare film's", "methods_and_checks": ["Plane-wave DFT in VASP, for perfect, free-standing cuts through the crystal, relaxed in r²SCAN, and scaled to each other method's lattice. The cover has one atom in each repeat of the bare film, or 9.7 per nm². It's perfectly ordered, so it changes the bands but scatters nothing. Its atoms lie 3.2 Å apart, in rows that are 3.2 Å apart and run at 0° to [010] and 45° to [110]. Sizes are nominal. The ballistic conductance counts the open channels at 300 K, and isn't a resistivity. It hasn't been checked against measurements."], "members": [{"member": "Cl", "note": "Cl atoms this close in their rows probably repel one another, so they bind more weakly than in a sparser cover, and their overlap may be much of the change in conductance. Of the bare film. In r²SCAN, PBEsol and RPBE the conductance changes by over half within 0.1 eV of the chemical potential, so a small error in the levels would move it much.", "r²SCAN": 56.0, "PBEsol": 54.0, "RPBE": 75.0}, {"member": "F", "note": "Of the bare film. In r²SCAN, PBEsol and RPBE the conductance changes by over half within 0.1 eV of the chemical potential, so a small error in the levels would move it much.", "r²SCAN": 58.0, "PBEsol": 43.0, "RPBE": 67.0}, {"member": "H", "note": "Of the bare film. In r²SCAN, PBEsol and RPBE the conductance changes by over half within 0.1 eV of the chemical potential, so a small error in the levels would move it much.", "r²SCAN": 82.0, "PBEsol": 79.0, "RPBE": 104.0}, {"member": "N", "note": "Of the bare film. In r²SCAN, PBEsol and RPBE the conductance changes by over half within 0.1 eV of the chemical potential, so a small error in the levels would move it much.", "r²SCAN": 57.0, "PBEsol": 30.0, "RPBE": 50.0}, {"member": "O", "note": "An atom moved by 0.8 Å from the bare film, so this has partly rebuilt itself, and may no longer have the named faces or the crystal's packing. Of the bare film. In r²SCAN, PBEsol and RPBE the conductance changes by over half within 0.1 eV of the chemical potential, so a small error in the levels would move it much.", "r²SCAN": -11.0, "PBEsol": -22.0, "RPBE": -16.0}], "agreement": {"margin": 3.0, "all methods": {"on_each_member's_sign": {"agree": 5, "disagree": 0}, "on_each_pair's_order": {"agree": 7, "disagree": 0, "too_close_to_tell": 3}}, "PBEsol against r²SCAN": {"on_each_member's_sign": {"agree": 5, "disagree": 0}, "on_each_pair's_order": {"agree": 7, "disagree": 0, "too_close_to_tell": 3}, "mean_difference": -11.6, "mean_absolute_difference_as_percent_of_the_mean_size": 22.0, "mean_absolute_difference_in_changes_between_members_as_percent_of_their_mean_size": 33.0}, "RPBE against r²SCAN": {"on_each_member's_sign": {"agree": 5, "disagree": 0}, "on_each_pair's_order": {"agree": 7, "disagree": 0, "too_close_to_tell": 3}, "mean_difference": 7.6, "mean_absolute_difference_as_percent_of_the_mean_size": 23.5, "mean_absolute_difference_in_changes_between_members_as_percent_of_their_mean_size": 43.6}}}, {"quantity": "the change in the ballistic conductance along [110], in % of the bare film's", "methods_and_checks": ["Plane-wave DFT in VASP, for perfect, free-standing cuts through the crystal, relaxed in r²SCAN, and scaled to each other method's lattice. The cover has one atom in each repeat of the bare film, or 9.7 per nm². It's perfectly ordered, so it changes the bands but scatters nothing. Its atoms lie 3.2 Å apart, in rows that are 3.2 Å apart and run at 0° to [010] and 45° to [110]. Sizes are nominal. The ballistic conductance counts the open channels at 300 K, and isn't a resistivity. It hasn't been checked against measurements."], "members": [{"member": "Cl", "note": "Cl atoms this close in their rows probably repel one another, so they bind more weakly than in a sparser cover, and their overlap may be much of the change in conductance. Of the bare film. In r²SCAN, PBEsol and RPBE the conductance changes by over half within 0.1 eV of the chemical potential, so a small error in the levels would move it much.", "r²SCAN": 57.0, "PBEsol": 51.0, "RPBE": 72.0}, {"member": "F", "note": "Of the bare film. In r²SCAN, PBEsol and RPBE the conductance changes by over half within 0.1 eV of the chemical potential, so a small error in the levels would move it much.", "r²SCAN": 52.0, "PBEsol": 38.0, "RPBE": 59.0}, {"member": "H", "note": "Of the bare film. In r²SCAN, PBEsol and RPBE the conductance changes by over half within 0.1 eV of the chemical potential, so a small error in the levels would move it much.", "r²SCAN": 76.0, "PBEsol": 73.0, "RPBE": 91.0}, {"member": "N", "note": "Of the bare film. In r²SCAN, PBEsol and RPBE the conductance changes by over half within 0.1 eV of the chemical potential, so a small error in the levels would move it much.", "r²SCAN": 84.0, "PBEsol": 51.0, "RPBE": 75.0}, {"member": "O", "note": "An atom moved by 0.8 Å from the bare film, so this has partly rebuilt itself, and may no longer have the named faces or the crystal's packing. Of the bare film. In r²SCAN, PBEsol and RPBE the conductance changes by over half within 0.1 eV of the chemical potential, so a small error in the levels would move it much.", "r²SCAN": -15.0, "PBEsol": -28.0, "RPBE": -22.0}], "agreement": {"margin": 3.0, "all methods": {"on_each_member's_sign": {"agree": 5, "disagree": 0}, "on_each_pair's_order": {"agree": 8, "disagree": 1, "too_close_to_tell": 1}}, "PBEsol against r²SCAN": {"on_each_member's_sign": {"agree": 5, "disagree": 0}, "on_each_pair's_order": {"agree": 8, "disagree": 1, "too_close_to_tell": 1}, "mean_difference": -13.8, "mean_absolute_difference_as_percent_of_the_mean_size": 24.3, "mean_absolute_difference_in_changes_between_members_as_percent_of_their_mean_size": 30.6}, "RPBE against r²SCAN": {"on_each_member's_sign": {"agree": 5, "disagree": 0}, "on_each_pair's_order": {"agree": 8, "disagree": 1, "too_close_to_tell": 1}, "mean_difference": 4.2, "mean_absolute_difference_as_percent_of_the_mean_size": 18.7, "mean_absolute_difference_in_changes_between_members_as_percent_of_their_mean_size": 31.5}}}]}